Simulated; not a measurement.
{"material": "Fm-3m TiC(100) on Pnma Ca₂Si(100)", "family": "metals on semiconductors and insulators", "design": {"substrate": "Ca2Si", "film": "TiC", "fit": 1}, "method": "One abrupt interface between two stoichiometric slabs in vacuum, at 0 K, with the film strained to the substrate. Indices are on the axes of each space group's standard setting. Each crystal was relaxed beforehand in r²SCAN+rVV10 in VASP. The learned potential PET-MAD ranked its faces and endings, and with D3 chose the arrangement, and but for magnetic metals and some other magnets set the film's thinning and inner displacements and each slab's far face, which DFT holds as they are. r²SCAN+rVV10 in our DFT code (PAW, 480 eV, dipole correction) relaxed up to 6 Å on each side of the interface, and the same atoms of each slab alone, for up to three pairs of endings. The values are those of the pair with the highest work of separation less the cost of its two cuts, which is the potential's less what the bare slabs gain in DFT. Band edges are those of the unstrained bulk crystals in HSE06, plus any spin–orbit shift from r²SCAN in VASP, lined up by the atoms' potentials in each slab's middle, and followed to the interface along any field there.", "check_against_measurements": {"summary": "The barriers were compared with published measurements on 249 pairs, whatever face was measured and with a pair's two barriers related by its measured gap, and were 0.45 eV off for electrons and 0.53 for holes (root mean square), with the largest misses on wide gaps. Their differences between two substrates under one metal beat predicting none, though for electrons only narrowly without the gaps of over 5 eV, but those between two metals on one substrate didn't: they were 0.44 eV off against 0.38, though 70% of those measured at 0.2 eV or more had the right sign. The works were compared with those of 62 pairs, mostly from liquid drops on ceramics or glass and then raised by 28% (the median by which the solid metals' calculated surface energies exceed their liquids' measured surface tensions), and were 0.76 J/m² too high on average, most of all on nitrides, SiC and diamond, and their differences were worse than predicting none (1.04 against 0.54 J/m²). The dipole is unchecked. Where two metals' barriers were calculated to differ by 0.65 eV or more, the measured difference was typically a third of that, so a ranking of metals is the calculation's, and may not hold in real contacts. The 25 electron barriers that were calculated at 0.6 eV or less, with 1.5 eV or more for holes, were 0.5 eV too low on average. About a fifth of the library was added after this comparison: most of its magnets, ordered alloys and semimetals, every crystal of over 24 atoms, and those with Pr, Nd or a noble gas. Eleven electron barriers with those metals, seven of them Cr's, were then 0.77 eV off, or 0.43 without Cr on BN, which was 2.2 eV too low. Three more were stopped unfinished.", "properties": {"electron barrier": {"bar": "missed, with an error in a change of substrate of 0.63 eV, against a bar of 0.40 and 1.31 for predicting no change", "least_change_taken_as_resolved": "0.65 eV"}, "hole barrier": {"bar": "missed, with an error in a change of substrate of 0.80 eV, against a bar of 0.40 and 1.71 for predicting no change", "least_change_taken_as_resolved": "0.8 eV"}}, "failed": {"a barrier's change between two metals on one substrate": "an error of 0.44 eV, against a bar of 0.40 and 0.38 for predicting no change", "work of separation": "an error in a change of 1.04 J/m², against a bar of 0.45 and 0.54 for predicting no change"}}, "warnings": ["Nothing tests how far the two crystals would react in time, or whether this interface could be grown. Other faces, endings or oxygen contents can give very different values."], "caution": "Some of these results are doubtful; see the notes after them.", "substrate": {"formula": "Ca2Si", "space_group": "Pnma", "lattice_lengths_A": [7.59, 4.809, 8.998], "face": "(100)", "cells_in_the_ending": 1, "outer_planes_before_relaxing": "Ca, Ca at 1.0 Å, Si₂ at 1.8 Å, Ca at 2.5 Å (the cut goes through a plane of Ca₂, and leaves it partly filled, with Ca)", "on_the_relaxed_bare_face": "each element's outermost atom lies at a depth of 0.0 Å for Ca and 1.1 Å for Si", "hse06_gap_eV": 0.68, "r2scan_rvv10_gap_without_spin_orbit_coupling_eV": 0.5, "spin_orbit_coupling_included": false, "bare_ionisation_energy_eV": 2.45, "bare_electron_affinity_eV": 1.78}, "film": {"formula": "TiC", "space_group": "Fm-3m", "lattice_lengths_A": [4.326, 4.326, 4.326], "face": "(100)", "cells_in_the_ending": 1, "outer_planes_before_relaxing": "TiC, TiC at 2.2 Å", "on_the_relaxed_bare_face": "each element's outermost atom lies at a depth of 0.0 Å for C and 0.1 Å for Ti", "note": "The lattice lengths are the unstrained crystal's, and the bare levels the strained film's.", "bare_work_function_eV": 4.56}, "fit": "9 cells of TiC(100) on 2 of Ca₂Si(100), with [01-1] along [001], in 86.5 Å² and 180 atoms; the film is strained by +4.8% and −1.9% in the plane and −0.5% along its normal", "values": {"electron_barrier_eV": 0.81, "hole_barrier_eV": -0.13, "work_of_separation_J_per_m2": 1.01, "shortest_distance_across_A": 2.55, "interface_dipole_eV": 1.98}, "standard_errors": {"electron_barrier_eV": 0.2, "hole_barrier_eV": 0.2, "interface_dipole_eV": 0.2}, "definitions": {"electron_barrier_eV": "The substrate's conduction edge less the Fermi level.", "hole_barrier_eV": "The Fermi level less the substrate's valence edge.", "work_of_separation_J_per_m2": "The energy to part the interface into two relaxed slabs, with the film still strained.", "shortest_distance_across_A": "The shortest distance between an atom of the substrate and one of the film.", "interface_dipole_eV": "How far joining raises the film's levels against the substrate's, from where a common vacuum level puts them.", "standard_errors": "Rough allowances for tied endings, a field in a slab, charge in r²SCAN's bands or a semimetal's gap on the k-mesh. They aren't statistical, and leave out the method's own error."}, "search": ["the learned potential PET-MAD, with D3's dispersion, relaxed 32 placings, and has a work of separation of 1.24 J/m² for this one", "Ca₂Si ends, before relaxing and in one cell of its face, in Ca, Ca at 1.0 Å, Si₂ at 1.8 Å, Ca at 2.5 Å (the cut goes through a plane of Ca₂, and leaves it partly filled, with Ca)", "TiC ends, before relaxing and in one cell of its face, in TiC, TiC at 2.2 Å"], "other_endings": [], "bonding": "shortest distance across 2.55 Å (C–Ca, the film's atom first); contacts within 1.17 times their covalent radii and 0.7 Å of both atoms' shortest: C–Ca 4.6 per nm² at 2.55–2.66 Å, Ti–Ca 4.6 per nm² at 3.10–3.33 Å", "structure": {"cell_A": [[0.0, 8.998, 0.0], [-9.618, 0.0, 0.0], [0.0, 0.0, 50.4]], "symbols": "Ca Ca Si Si Ca Ca Ca Ca Si Si Ca Ca Ca Ca Si Si Ca Ca Ca Ca Si Si Ca Ca Ca Ca Si Si Ca Ca Ca Ca Si Si Ca Ca Ca Ca Si Si Ca Ca Ca Ca Si Si Ca Ca Ca Ca Si Si Ca Ca Ca Ca Si Si Ca Ca Ca Ca Si Si Ca Ca Ca Ca Si Si Ca Ca Ti C Ti C Ti C Ti C Ti C Ti C Ti C Ti C Ti C Ti C Ti C Ti C Ti C Ti C Ti C Ti C Ti C Ti C Ti C Ti C Ti C Ti C Ti C Ti C Ti C Ti C Ti C Ti C Ti C Ti C Ti C Ti C Ti C Ti C Ti C Ti C Ti C Ti C Ti C Ti C Ti C Ti C Ti C Ti C Ti C Ti C Ti C Ti C Ti C Ti C Ti C Ti C Ti C Ti C", "substrate_atoms": 72, "positions_from_the_learned_potential_A": [[-3.61, 7.29, 7.65], [-3.61, 3.65, 8.12], [-1.2, 5.55, 8.77], [-3.61, 0.95, 9.18], [-1.2, 8.47, 9.82], [-1.2, 2.9, 10.7], [-3.6, 6.11, 11.07], [-3.61, 0.68, 12.14], [-1.2, 8.06, 12.8], [-3.61, 3.56, 12.85], [-1.2, 5.18, 13.55], [-1.2, 1.61, 14.58], [-3.61, 7.39, 14.87], [-3.61, 3.82, 15.9], [-1.2, 5.44, 16.6], [-3.61, 0.94, 16.65], [-1.2, 8.32, 17.35], [-1.2, 2.89, 18.37], [-3.61, 6.11, 18.67], [-3.61, 0.68, 19.69], [-1.2, 8.06, 20.39], [-3.61, 3.56, 20.44], [-1.2, 5.18, 21.14], [-1.2, 1.61, 22.17], [-3.61, 7.39, 22.46], [-3.61, 3.82, 23.49], [-1.2, 5.44, 24.19], [-3.61, 0.91, 24.05], [-1.17, 8.33, 24.84], [-1.13, 3.05, 26.12], [-3.61, 6.1, 26.34], [-3.61, 0.56, 27.04], [-1.24, 8.0, 27.72], [-3.61, 3.47, 28.03], [-1.45, 5.42, 29.33], [-1.44, 1.71, 29.49], [-8.42, 7.29, 7.65], [-8.42, 3.65, 8.12], [-6.01, 5.55, 8.77], [-8.42, 0.95, 9.18], [-6.01, 8.47, 9.82], [-6.01, 2.9, 10.7], [-8.41, 6.11, 11.07], [-8.42, 0.68, 12.14], [-6.01, 8.06, 12.8], [-8.42, 3.56, 12.85], [-6.01, 5.18, 13.55], [-6.01, 1.61, 14.58], [-8.42, 7.39, 14.87], [-8.42, 3.82, 15.9], [-6.01, 5.44, 16.6], [-8.42, 0.94, 16.65], [-6.01, 8.32, 17.35], [-6.01, 2.89, 18.37], [-8.42, 6.11, 18.67], [-8.42, 0.68, 19.69], [-6.01, 8.06, 20.39], [-8.42, 3.56, 20.44], [-6.01, 5.18, 21.14], [-6.01, 1.61, 22.17], [-8.42, 7.39, 22.46], [-8.42, 3.82, 23.49], [-6.01, 5.44, 24.19], [-8.42, 0.96, 24.14], [-6.05, 8.33, 24.84], [-6.08, 3.05, 26.11], [-8.41, 6.11, 26.55], [-8.42, 0.56, 27.3], [-5.99, 8.0, 27.72], [-8.41, 3.48, 28.18], [-5.75, 5.43, 29.33], [-5.78, 1.72, 29.48], [-8.43, 2.19, 42.65], [-0.41, 0.69, 42.75], [-0.41, 0.69, 40.58], [-8.43, 2.18, 40.6], [-8.43, 2.19, 38.45], [-0.41, 0.68, 38.46], [-0.42, 0.7, 36.32], [-8.43, 2.19, 36.3], [-8.43, 2.19, 34.2], [-0.42, 0.69, 34.18], [-0.38, 0.67, 32.18], [-8.43, 2.17, 32.0], [-8.43, 5.19, 42.65], [-0.41, 3.68, 42.75], [-0.41, 3.69, 40.58], [-8.43, 5.18, 40.6], [-8.43, 5.19, 38.45], [-0.41, 3.68, 38.46], [-0.42, 3.69, 36.31], [-8.43, 5.18, 36.3], [-8.43, 5.19, 34.19], [-0.42, 3.69, 34.14], [-0.36, 3.69, 32.1], [-8.43, 5.21, 31.99], [-8.43, 8.19, 42.65], [-0.41, 6.68, 42.75], [-0.41, 6.69, 40.58], [-8.43, 8.18, 40.6], [-8.43, 8.19, 38.45], [-0.41, 6.68, 38.46], [-0.42, 6.68, 36.32], [-8.43, 8.18, 36.31], [-8.43, 8.18, 34.22], [-0.42, 6.68, 34.17], [-0.39, 6.71, 32.14], [-8.43, 8.19, 32.06], [-5.22, 2.19, 42.65], [-6.83, 0.69, 42.75], [-6.83, 0.69, 40.58], [-5.22, 2.18, 40.6], [-5.22, 2.19, 38.45], [-6.83, 0.68, 38.46], [-6.82, 0.69, 36.32], [-5.22, 2.19, 36.29], [-5.22, 2.2, 34.16], [-6.82, 0.69, 34.18], [-6.86, 0.67, 32.18], [-5.25, 2.17, 31.92], [-5.22, 5.19, 42.65], [-6.83, 3.68, 42.75], [-6.83, 3.69, 40.58], [-5.22, 5.18, 40.6], [-5.22, 5.19, 38.45], [-6.83, 3.68, 38.46], [-6.82, 3.69, 36.31], [-5.22, 5.18, 36.29], [-5.22, 5.18, 34.16], [-6.82, 3.69, 34.13], [-6.88, 3.69, 32.09], [-5.25, 5.2, 31.87], [-5.22, 8.19, 42.65], [-6.83, 6.68, 42.75], [-6.83, 6.69, 40.58], [-5.22, 8.18, 40.6], [-5.22, 8.19, 38.45], [-6.83, 6.68, 38.46], [-6.82, 6.68, 36.32], [-5.22, 8.18, 36.3], [-5.22, 8.18, 34.2], [-6.82, 6.68, 34.17], [-6.85, 6.71, 32.14], [-5.22, 8.19, 32.01], [-2.02, 2.19, 42.65], [-3.62, 0.69, 42.75], [-3.62, 0.69, 40.58], [-2.02, 2.18, 40.6], [-2.02, 2.19, 38.45], [-3.62, 0.68, 38.46], [-3.62, 0.7, 36.31], [-2.02, 2.19, 36.29], [-2.02, 2.2, 34.16], [-3.62, 0.7, 34.15], [-3.62, 0.66, 32.12], [-2.0, 2.17, 31.92], [-2.02, 5.19, 42.65], [-3.62, 3.68, 42.75], [-3.62, 3.69, 40.58], [-2.02, 5.18, 40.6], [-2.02, 5.19, 38.45], [-3.62, 3.68, 38.46], [-3.62, 3.69, 36.3], [-2.02, 5.18, 36.29], [-2.02, 5.18, 34.16], [-3.62, 3.69, 34.08], [-3.62, 3.69, 31.99], [-1.99, 5.2, 31.87], [-2.02, 8.19, 42.65], [-3.62, 6.68, 42.75], [-3.62, 6.69, 40.58], [-2.02, 8.18, 40.6], [-2.02, 8.19, 38.45], [-3.62, 6.68, 38.46], [-3.62, 6.68, 36.31], [-2.02, 8.18, 36.3], [-2.02, 8.19, 34.2], [-3.62, 6.67, 34.13], [-3.62, 6.71, 32.1], [-2.02, 8.19, 32.01]], "relaxed_positions_A": [[-3.61, 7.29, 7.65], [-3.61, 3.65, 8.12], [-1.2, 5.55, 8.77], [-3.61, 0.95, 9.18], [-1.2, 8.47, 9.82], [-1.2, 2.9, 10.7], [-3.6, 6.11, 11.07], [-3.61, 0.68, 12.14], [-1.2, 8.06, 12.8], [-3.61, 3.56, 12.85], [-1.2, 5.18, 13.55], [-1.2, 1.61, 14.58], [-3.61, 7.39, 14.87], [-3.61, 3.82, 15.9], [-1.2, 5.44, 16.6], [-3.61, 0.94, 16.65], [-1.2, 8.32, 17.35], [-1.2, 2.89, 18.37], [-3.61, 6.11, 18.67], [-3.61, 0.68, 19.69], [-1.2, 8.06, 20.39], [-3.61, 3.56, 20.44], [-1.2, 5.18, 21.14], [-1.2, 1.61, 22.17], [-3.61, 7.39, 22.46], [-3.61, 3.82, 23.49], [-1.2, 5.44, 24.19], [-3.61, 0.93, 24.07], [-1.18, 8.32, 24.85], [-1.12, 2.99, 26.07], [-3.61, 6.08, 26.37], [-3.61, 0.57, 27.03], [-1.26, 7.96, 27.76], [-3.61, 3.45, 28.1], [-1.42, 5.35, 29.27], [-1.45, 1.73, 29.45], [-8.42, 7.29, 7.65], [-8.42, 3.65, 8.12], [-6.01, 5.55, 8.77], [-8.42, 0.95, 9.18], [-6.01, 8.47, 9.82], [-6.01, 2.9, 10.7], [-8.41, 6.11, 11.07], [-8.42, 0.68, 12.14], [-6.01, 8.06, 12.8], [-8.42, 3.56, 12.85], [-6.01, 5.18, 13.55], [-6.01, 1.61, 14.58], [-8.42, 7.39, 14.87], [-8.42, 3.82, 15.9], [-6.01, 5.44, 16.6], [-8.42, 0.94, 16.65], [-6.01, 8.32, 17.35], [-6.01, 2.89, 18.37], [-8.42, 6.11, 18.67], [-8.42, 0.68, 19.69], [-6.01, 8.06, 20.39], [-8.42, 3.56, 20.44], [-6.01, 5.18, 21.14], [-6.01, 1.61, 22.17], [-8.42, 7.39, 22.46], [-8.42, 3.82, 23.49], [-6.01, 5.44, 24.19], [-8.42, 0.98, 24.21], [-6.04, 8.32, 24.85], [-6.1, 2.98, 26.06], [-8.42, 6.07, 26.54], [-8.42, 0.5, 27.4], [-5.95, 7.96, 27.76], [-8.42, 3.45, 28.24], [-5.8, 5.35, 29.27], [-5.77, 1.73, 29.45], [-8.43, 2.19, 42.65], [-0.41, 0.69, 42.74], [-0.41, 0.7, 40.57], [-8.43, 2.19, 40.59], [-8.43, 2.19, 38.44], [-0.41, 0.69, 38.45], [-0.42, 0.7, 36.31], [-8.43, 2.2, 36.29], [-8.43, 2.2, 34.2], [-0.42, 0.69, 34.17], [-0.39, 0.67, 32.16], [-8.43, 2.17, 32.0], [-8.43, 5.19, 42.65], [-0.41, 3.69, 42.74], [-0.41, 3.69, 40.57], [-8.43, 5.19, 40.59], [-8.43, 5.19, 38.44], [-0.41, 3.69, 38.45], [-0.42, 3.69, 36.3], [-8.43, 5.19, 36.29], [-8.43, 5.19, 34.18], [-0.42, 3.69, 34.13], [-0.37, 3.69, 32.08], [-8.43, 5.21, 31.98], [-8.43, 8.19, 42.65], [-0.41, 6.69, 42.74], [-0.41, 6.69, 40.57], [-8.43, 8.19, 40.59], [-8.43, 8.19, 38.44], [-0.41, 6.69, 38.45], [-0.42, 6.69, 36.31], [-8.43, 8.19, 36.3], [-8.43, 8.18, 34.21], [-0.42, 6.69, 34.15], [-0.39, 6.71, 32.11], [-8.43, 8.2, 32.04], [-5.22, 2.19, 42.65], [-6.83, 0.69, 42.74], [-6.83, 0.7, 40.57], [-5.22, 2.19, 40.59], [-5.22, 2.19, 38.44], [-6.83, 0.69, 38.45], [-6.82, 0.7, 36.31], [-5.22, 2.2, 36.28], [-5.21, 2.2, 34.15], [-6.82, 0.69, 34.17], [-6.86, 0.67, 32.16], [-5.25, 2.17, 31.91], [-5.22, 5.19, 42.65], [-6.83, 3.69, 42.74], [-6.83, 3.69, 40.57], [-5.22, 5.19, 40.59], [-5.22, 5.19, 38.44], [-6.83, 3.69, 38.45], [-6.82, 3.69, 36.3], [-5.22, 5.19, 36.27], [-5.21, 5.19, 34.14], [-6.82, 3.69, 34.13], [-6.87, 3.69, 32.08], [-5.25, 5.21, 31.86], [-5.22, 8.19, 42.65], [-6.83, 6.69, 42.74], [-6.83, 6.69, 40.57], [-5.22, 8.19, 40.59], [-5.22, 8.19, 38.44], [-6.83, 6.69, 38.45], [-6.82, 6.69, 36.31], [-5.22, 8.19, 36.29], [-5.22, 8.19, 34.18], [-6.82, 6.69, 34.15], [-6.85, 6.71, 32.11], [-5.22, 8.2, 31.99], [-2.02, 2.19, 42.65], [-3.62, 0.69, 42.74], [-3.62, 0.7, 40.57], [-2.02, 2.19, 40.59], [-2.02, 2.19, 38.44], [-3.62, 0.69, 38.45], [-3.62, 0.7, 36.3], [-2.02, 2.2, 36.28], [-2.03, 2.2, 34.15], [-3.62, 0.7, 34.14], [-3.62, 0.67, 32.1], [-1.99, 2.17, 31.91], [-2.02, 5.19, 42.65], [-3.62, 3.69, 42.74], [-3.62, 3.69, 40.57], [-2.02, 5.19, 40.59], [-2.02, 5.19, 38.44], [-3.62, 3.69, 38.45], [-3.62, 3.69, 36.29], [-2.02, 5.19, 36.27], [-2.03, 5.19, 34.14], [-3.62, 3.69, 34.07], [-3.62, 3.69, 31.95], [-1.99, 5.21, 31.86], [-2.02, 8.19, 42.65], [-3.62, 6.69, 42.74], [-3.62, 6.69, 40.57], [-2.02, 8.19, 40.59], [-2.02, 8.19, 38.44], [-3.62, 6.69, 38.45], [-3.62, 6.69, 36.3], [-2.02, 8.19, 36.29], [-2.02, 8.19, 34.18], [-3.62, 6.68, 34.12], [-3.62, 6.71, 32.06], [-2.02, 8.2, 31.99]], "largest_force_eV_per_A": 0.035}, "notes_on_the_results": {"known_limit": "Against measurements of liquid metals on crystals with a gap, this method's works of separation did worse than predicting no change. They are those of ideal, clean faces, and can be many times the measured ones, above all on diamond, SiC and nitrides. ", "warnings": ["Ca₂Si's bare levels, and so the dipole, are those of its partly filled plane, and may be far from a real surface's. So may the line-up, where the crystals hardly bond.", "The Fermi level has reached r²SCAN's own valence band, whose carriers hold it back, so the barriers are less sure. The edges are read just behind the relaxed atoms.", "A negative barrier's size isn't reliable, since the edges were corrected after the charge had settled, and the k-mesh misses the band's extremum. It means that there is little or no barrier, and that the other is about the gap."]}, "run_times": ["structure search with the learned potential PET-MAD and D3 (180 atoms): 216 s on 16 vCPUs (AMD EPYC).", "r²SCAN+rVV10 potentials and edges of a bulk crystal in our DFT code (12 atoms): 7 s on 16 vCPUs (AMD EPYC).", "HSE06 band edges of a bulk crystal in our DFT code (12 atoms): 19 s on 16 vCPUs (Intel Xeon).", "r²SCAN+rVV10 relaxation of a slab in our DFT code, 3 runs (72 to 180 atoms): 77 to 415 s each on 16 vCPUs (AMD EPYC, Intel Xeon).", "r²SCAN+rVV10 single point of a slab in our DFT code (180 atoms): 218 s on 60 vCPUs (AMD EPYC).", "r²SCAN+rVV10 single point of a slab in our DFT code, 2 runs (72 to 108 atoms): 110 to 122 s each on 16 vCPUs (AMD EPYC)."]}